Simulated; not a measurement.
{"material": "I4₁/amd Sn(100) on Fm-3m GeTe(110)", "family": "metals on semiconductors and insulators", "design": {"substrate": "GeTe Fm-3m", "film": "Sn", "fit": 1}, "method": "One abrupt interface between two stoichiometric slabs in vacuum, at 0 K, with the film strained to the substrate. Indices are on the axes of each space group's standard setting. Each crystal was relaxed beforehand in r²SCAN+rVV10 in VASP. The learned potential PET-MAD ranked its faces and endings, and with D3 chose the arrangement, and but for magnetic metals and some other magnets set the film's thinning and inner displacements and each slab's far face, which DFT holds as they are. r²SCAN+rVV10 in our DFT code (PAW, 480 eV, dipole correction) relaxed up to 6 Å on each side of the interface, and the same atoms of each slab alone, for up to three pairs of endings. The values are those of the pair with the highest work of separation less the cost of its two cuts, which is the potential's less what the bare slabs gain in DFT. Band edges are those of the unstrained bulk crystals in HSE06, plus any spin–orbit shift from r²SCAN in VASP, lined up by the atoms' potentials in each slab's middle, and followed to the interface along any field there.", "check_against_measurements": {"summary": "The barriers were compared with published measurements on 249 pairs, whatever face was measured and with a pair's two barriers related by its measured gap, and were 0.45 eV off for electrons and 0.53 for holes (root mean square), with the largest misses on wide gaps. Their differences between two substrates under one metal beat predicting none, though for electrons only narrowly without the gaps of over 5 eV, but those between two metals on one substrate didn't: they were 0.44 eV off against 0.38, though 70% of those measured at 0.2 eV or more had the right sign. The works were compared with those of 62 pairs, mostly from liquid drops on ceramics or glass and then raised by 28% (the median by which the solid metals' calculated surface energies exceed their liquids' measured surface tensions), and were 0.76 J/m² too high on average, most of all on nitrides, SiC and diamond, and their differences were worse than predicting none (1.04 against 0.54 J/m²). The dipole is unchecked. Where two metals' barriers were calculated to differ by 0.65 eV or more, the measured difference was typically a third of that, so a ranking of metals is the calculation's, and may not hold in real contacts. The 25 electron barriers that were calculated at 0.6 eV or less, with 1.5 eV or more for holes, were 0.5 eV too low on average. About a fifth of the library was added after this comparison: most of its magnets, ordered alloys and semimetals, every crystal of over 24 atoms, and those with Pr, Nd or a noble gas. Eleven electron barriers with those metals, seven of them Cr's, were then 0.77 eV off, or 0.43 without Cr on BN, which was 2.2 eV too low. Three more were stopped unfinished.", "properties": {"electron barrier": {"bar": "missed, with an error in a change of substrate of 0.63 eV, against a bar of 0.40 and 1.31 for predicting no change", "least_change_taken_as_resolved": "0.65 eV"}, "hole barrier": {"bar": "missed, with an error in a change of substrate of 0.80 eV, against a bar of 0.40 and 1.71 for predicting no change", "least_change_taken_as_resolved": "0.8 eV"}}, "failed": {"a barrier's change between two metals on one substrate": "an error of 0.44 eV, against a bar of 0.40 and 0.38 for predicting no change", "work of separation": "an error in a change of 1.04 J/m², against a bar of 0.45 and 0.54 for predicting no change"}}, "known_limit": "Against measurements of liquid metals on crystals with a gap, this method's works of separation did worse than predicting no change. They are those of ideal, clean faces, and can be many times the measured ones, above all on diamond, SiC and nitrides. Our DFT code often warns that a k-mesh, which is shifted off Γ, lacks the crystal's symmetry. For 107 bulk crystals with that warning, the HSE06 gaps were within 0.1 eV of VASP's. Its effect on the slabs is untested.", "warnings": ["Spin–orbit coupling may close or invert GeTe's gap, which these edges don't allow for, so they may be out by a few tenths of an eV.", "Nothing tests how far the two crystals would react in time, or whether this interface could be grown. Other faces, endings or oxygen contents can give very different values."], "caution": "Some of these results are doubtful; see the notes after them.", "substrate": {"formula": "GeTe", "space_group": "Fm-3m", "lattice_lengths_A": [5.945, 5.945, 5.945], "face": "(110)", "cells_in_the_ending": 1, "outer_planes_before_relaxing": "GeTe, GeTe at 2.1 Å", "on_the_relaxed_bare_face": "each element's outermost atom lies at a depth of 0.0 Å for Te and 0.3 Å for Ge", "hse06_gap_eV": 0.28, "r2scan_rvv10_gap_without_spin_orbit_coupling_eV": 0.12, "spin_orbit_coupling_included": true, "bare_ionisation_energy_eV": 4.57, "bare_electron_affinity_eV": 4.28}, "film": {"formula": "Sn", "space_group": "I4_1/amd", "lattice_lengths_A": [5.836, 5.836, 3.185], "face": "(100)", "cells_in_the_ending": 1, "outer_planes_before_relaxing": "Sn₂, Sn₂ at 2.9 Å", "note": "The lattice lengths are the unstrained crystal's, and the bare levels the strained film's.", "bare_work_function_eV": 4.1}, "fit": "4 cells of Sn(100) on 3 of GeTe(110), with [010] along [001], in 75.0 Å² and 98 atoms; the film is strained by +1.8% and −1.0% in the plane and −0.6% along its normal", "values": {"electron_barrier_eV": 0.29, "hole_barrier_eV": -0.0, "work_of_separation_J_per_m2": 0.62, "shortest_distance_across_A": 2.88, "interface_dipole_eV": -0.47}, "standard_errors": {"electron_barrier_eV": 0.2, "hole_barrier_eV": 0.2, "interface_dipole_eV": 0.2}, "definitions": {"electron_barrier_eV": "The substrate's conduction edge less the Fermi level.", "hole_barrier_eV": "The Fermi level less the substrate's valence edge.", "work_of_separation_J_per_m2": "The energy to part the interface into two relaxed slabs, with the film still strained.", "shortest_distance_across_A": "The shortest distance between an atom of the substrate and one of the film.", "interface_dipole_eV": "How far joining raises the film's levels against the substrate's, from where a common vacuum level puts them.", "standard_errors": "Rough allowances for tied endings, a field in a slab, charge in r²SCAN's bands or a semimetal's gap on the k-mesh. They aren't statistical, and leave out the method's own error."}, "search": ["the learned potential PET-MAD, with D3's dispersion, relaxed 32 placings, and has a work of separation of 0.64 J/m² for this one", "GeTe ends, before relaxing and in one cell of its face, in GeTe, GeTe at 2.1 Å", "Sn ends, before relaxing and in one cell of its face, in Sn₂, Sn₂ at 2.9 Å"], "other_endings": [], "bonding": "shortest distance across 2.88 Å (Sn–Ge, the film's atom first); contacts within 1.17 times their covalent radii and 0.7 Å of both atoms' shortest: Sn–Ge 5.3 per nm² at 2.88–3.03 Å, Sn–Te 2.7 per nm² at 3.07–3.16 Å", "structure": {"cell_A": [[0.0, 5.945, 0.0], [-12.611, 0.0, 0.0], [0.0, 0.0, 46.08]], "symbols": "Ge Te Ge Te Ge Te Ge Te Ge Te Ge Te Ge Te Ge Te Ge Te Ge Te Ge Te Ge Te Ge Te Ge Te Ge Te Ge Te Ge Te Ge Te Ge Te Ge Te Ge Te Ge Te Ge Te Ge Te Ge Te Ge Te Ge Te Ge Te Ge Te Ge Te Ge Te Ge Te Ge Te Sn Sn Sn Sn Sn Sn Sn Sn Sn Sn Sn Sn Sn Sn Sn Sn Sn Sn Sn Sn Sn Sn Sn Sn Sn Sn Sn Sn Sn Sn Sn Sn", "substrate_atoms": 66, "positions_from_the_learned_potential_A": [[-8.4, 0.17, 7.18], [-8.4, 2.89, 6.88], [-6.3, 3.04, 8.77], [-6.3, 5.88, 9.01], [-8.41, 0.19, 11.3], [-8.41, 2.92, 11.21], [-6.31, 2.97, 13.25], [-6.31, 0.0, 13.25], [-8.41, 0.0, 15.35], [-8.41, 2.97, 15.35], [-6.31, 2.97, 17.45], [-6.31, 0.0, 17.45], [-8.41, 0.0, 19.56], [-8.41, 2.97, 19.56], [-6.31, 2.97, 21.66], [-6.31, 0.0, 21.66], [-8.38, 5.79, 23.7], [-8.41, 3.01, 23.7], [-6.32, 2.83, 25.9], [-6.32, 0.04, 25.85], [-8.41, 5.71, 27.96], [-8.39, 2.97, 27.86], [-4.2, 0.17, 7.18], [-4.2, 2.89, 6.88], [-2.1, 3.04, 8.77], [-2.1, 5.88, 9.01], [-4.2, 0.19, 11.3], [-4.2, 2.92, 11.21], [-2.1, 2.97, 13.25], [-2.1, 0.0, 13.25], [-4.2, 0.0, 15.35], [-4.2, 2.97, 15.35], [-2.1, 2.97, 17.45], [-2.1, 0.0, 17.45], [-4.2, 0.0, 19.56], [-4.2, 2.97, 19.56], [-2.1, 2.97, 21.66], [-2.1, 0.0, 21.66], [-4.26, 5.78, 23.74], [-4.21, 3.02, 23.7], [-2.16, 2.86, 25.93], [-2.1, 0.04, 25.89], [-4.41, 5.7, 28.11], [-4.25, 2.96, 27.87], [-12.61, 0.17, 7.18], [-12.61, 2.89, 6.88], [-10.51, 3.04, 8.77], [-10.51, 5.88, 9.01], [-12.61, 0.19, 11.3], [-0.0, 2.92, 11.21], [-10.51, 2.97, 13.25], [-10.51, 0.0, 13.25], [0.0, 0.0, 15.35], [0.0, 2.97, 15.35], [-10.51, 2.97, 17.45], [-10.51, 0.0, 17.45], [0.0, 0.0, 19.56], [0.0, 2.97, 19.56], [-10.51, 2.97, 21.66], [-10.51, 0.0, 21.66], [-0.08, 5.8, 23.77], [-0.0, 3.03, 23.71], [-10.48, 2.85, 25.92], [-10.5, 0.03, 25.92], [-0.01, 5.72, 27.78], [-0.02, 3.01, 27.8], [-1.65, 2.82, 39.2], [-11.12, 5.79, 39.19], [-12.54, 5.78, 36.47], [-0.22, 2.81, 36.47], [-1.56, 2.82, 33.66], [-11.2, 5.79, 33.58], [-12.55, 5.83, 30.78], [-0.03, 2.85, 30.86], [-4.8, 2.82, 39.2], [-1.66, 5.79, 39.19], [-3.08, 5.78, 36.47], [-3.37, 2.81, 36.47], [-4.72, 2.81, 33.58], [-1.77, 5.79, 33.55], [-2.99, 5.79, 30.66], [-3.15, 2.81, 30.87], [-7.96, 2.82, 39.2], [-4.81, 5.79, 39.19], [-6.23, 5.78, 36.47], [-6.52, 2.81, 36.47], [-7.86, 2.81, 33.56], [-4.94, 5.78, 33.18], [-6.29, 5.77, 30.31], [-6.34, 2.79, 30.84], [-11.11, 2.82, 39.2], [-7.96, 5.79, 39.19], [-9.38, 5.78, 36.47], [-9.67, 2.81, 36.47], [-11.01, 2.82, 33.67], [-8.05, 5.78, 33.52], [-9.44, 5.79, 30.72], [-9.54, 2.81, 30.9]], "relaxed_positions_A": [[-8.4, 0.17, 7.18], [-8.4, 2.89, 6.88], [-6.3, 3.04, 8.77], [-6.3, 5.88, 9.01], [-8.41, 0.19, 11.3], [-8.41, 2.92, 11.21], [-6.31, 2.97, 13.25], [-6.31, 0.0, 13.25], [-8.41, 0.0, 15.35], [-8.41, 2.97, 15.35], [-6.31, 2.97, 17.45], [-6.31, 0.0, 17.45], [-8.41, 0.0, 19.56], [-8.41, 2.97, 19.56], [-6.31, 2.97, 21.66], [-6.31, 0.0, 21.66], [-8.4, 5.77, 23.67], [-8.41, 2.98, 23.72], [-6.31, 2.8, 25.9], [-6.31, -0.01, 25.88], [-8.36, 5.67, 27.9], [-8.38, 2.94, 27.89], [-4.2, 0.17, 7.18], [-4.2, 2.89, 6.88], [-2.1, 3.04, 8.77], [-2.1, 5.88, 9.01], [-4.2, 0.19, 11.3], [-4.2, 2.92, 11.21], [-2.1, 2.97, 13.25], [-2.1, 0.0, 13.25], [-4.2, 0.0, 15.35], [-4.2, 2.97, 15.35], [-2.1, 2.97, 17.45], [-2.1, 0.0, 17.45], [-4.2, 0.0, 19.56], [-4.2, 2.97, 19.56], [-2.1, 2.97, 21.66], [-2.1, 0.0, 21.66], [-4.22, 5.76, 23.7], [-4.21, 2.99, 23.7], [-2.16, 2.83, 25.91], [-2.1, -0.0, 25.87], [-4.4, 5.68, 28.13], [-4.22, 2.93, 27.89], [-12.61, 0.17, 7.18], [-12.61, 2.89, 6.88], [-10.51, 3.04, 8.77], [-10.51, 5.88, 9.01], [-12.61, 0.19, 11.3], [-0.0, 2.92, 11.21], [-10.51, 2.97, 13.25], [-10.51, 0.0, 13.25], [0.0, 0.0, 15.35], [0.0, 2.97, 15.35], [-10.51, 2.97, 17.45], [-10.51, 0.0, 17.45], [0.0, 0.0, 19.56], [0.0, 2.97, 19.56], [-10.51, 2.97, 21.66], [-10.51, 0.0, 21.66], [-0.09, 5.79, 23.77], [0.01, 3.0, 23.7], [-10.47, 2.82, 25.9], [-10.5, -0.01, 25.92], [-0.01, 5.68, 27.75], [-0.02, 2.96, 27.81], [-1.68, 2.81, 39.24], [-11.15, 5.78, 39.23], [-12.57, 5.78, 36.51], [-0.25, 2.8, 36.51], [-1.61, 2.82, 33.71], [-11.27, 5.8, 33.57], [-12.43, 5.82, 30.7], [-0.08, 2.84, 30.88], [-4.84, 2.81, 39.24], [-1.69, 5.78, 39.23], [-3.11, 5.78, 36.51], [-3.4, 2.8, 36.51], [-4.79, 2.81, 33.67], [-1.86, 5.79, 33.5], [-2.89, 5.78, 30.63], [-3.19, 2.8, 30.88], [-7.99, 2.81, 39.24], [-4.85, 5.78, 39.23], [-6.27, 5.78, 36.51], [-6.56, 2.8, 36.51], [-7.94, 2.81, 33.61], [-5.03, 5.79, 33.27], [-6.2, 5.74, 30.38], [-6.36, 2.75, 30.93], [-11.14, 2.81, 39.24], [-8.0, 5.78, 39.23], [-9.42, 5.78, 36.51], [-9.71, 2.8, 36.51], [-11.07, 2.82, 33.68], [-8.12, 5.78, 33.66], [-9.31, 5.79, 30.77], [-9.59, 2.81, 30.9]], "largest_force_eV_per_A": 0.047}, "notes_on_the_results": {"warnings": ["The Fermi level has reached r²SCAN's own valence band, whose carriers hold it back, so the barriers are less sure. The edges are read just behind the relaxed atoms.", "A negative barrier's size isn't reliable, since the edges were corrected after the charge had settled, and the k-mesh misses the band's extremum. It means that there is little or no barrier, and that the other is about the gap.", "In the joined cell, through much of the slab of Sn, some distances between neighbours have changed by about 0.4 Å beyond any strain, so it may no longer have the structure that is named."]}, "run_times": ["structure search with the learned potential PET-MAD and D3 (98 atoms): 89 s on 16 vCPUs (Intel Xeon).", "r²SCAN+rVV10 potentials and edges of a bulk crystal in our DFT code (2 atoms): 3 s on 16 vCPUs (AMD EPYC).", "HSE06 band edges of a bulk crystal in our DFT code (2 atoms): 5 s on 16 vCPUs (AMD EPYC).", "r²SCAN+rVV10 relaxation of a slab in our DFT code, 3 runs (32 to 98 atoms): 21 to 313 s each on 16 vCPUs (AMD EPYC).", "r²SCAN+rVV10 single point of a slab in our DFT code (98 atoms): 288 s on 60 vCPUs (AMD EPYC).", "r²SCAN+rVV10 single point of a slab in our DFT code, 2 runs (32 to 66 atoms): 49 to 110 s each on 16 vCPUs (AMD EPYC)."]}